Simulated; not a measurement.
{"series": "Wet etching by H₃O⁺ (hydrolysis), with 1 further water molecule: Si–NHSiH₃, with NH₂ or OH on the centre", "what_changes": "the number of OH groups on the centre", "about": "These values are gathered from the members' own records, and the series may have further members that aren't given here. A pair of members is compared in the methods that have both. The methods disagree on it if two put it in opposite orders, each by more than any stated margin, and it's otherwise too close to tell if one is within that margin. Signs are counted likewise. A percentage is null where the mean size is within the margin. Agreement between methods doesn't show that they're right.", "quantities": [{"quantity": "the free-energy barrier at 25 °C, in kJ/mol, as the largest rise from the separate reactants, their complex or an intermediate", "methods_and_checks": ["Each cluster is a free molecule, whose name gives the bond that breaks after a dash, or as atoms 1 and 2 of its SMILES, and one step's rate isn't a film's etch rate. The functionals' values are def2-TZVPD single points by PySCF 2.15.1, in SMD water unless another continuum is named, on B3LYP-D4's structures, which a learned potential proposed, and with B3LYP-D4's vibrations. Any CCSD(T) is Psi4 1.11's DLPNO, with MP2's correction to the basis limit and ωB97M-V's solvation. The separate reactants are the cluster alone, and the etchant with its waters, each at 1 mol/L but for water, which is pure. Every method's barrier is along the path whose top is the lowest found by ωB97M-V, though it may start from a minimum beside that path, and every method's highest free energy is on that same path, which needn't be the lowest by the other methods. These calculations missed their check against measurements. ωB97M-V's barriers are 13 kJ/mol (17%) off on average for molecules in water, and order 49 of 53 clearly different pairs rightly, but its differences are about as far off as the measured ones are large. Against films' etch rates it's 27 kJ/mol (30%) off for Si, Ge and their compounds, and 44 (54%) too low for metals' oxides. It orders only 24 of 35 clear pairs of films rightly, and wrongly makes nitride faster than silica in dilute HF, and Ge slower than Si in H₂O₂.", "The continuum alone hydrates a small ion too weakly, so with few waters the separate reactants lie too high, by tens of kJ/mol where there are none, and the levels above them are too low. The barrier can still be much higher, with so little water to carry a proton or hydrate the group that leaves.", "Water's own path also runs in such a bath, so a barrier above water's doesn't mean that this etchant slows the step."]}, {"quantity": "the path's highest free energy above the separate reactants at 25 °C, in kJ/mol", "methods_and_checks": ["Each cluster is a free molecule, whose name gives the bond that breaks after a dash, or as atoms 1 and 2 of its SMILES, and one step's rate isn't a film's etch rate. The functionals' values are def2-TZVPD single points by PySCF 2.15.1, in SMD water unless another continuum is named, on B3LYP-D4's structures, which a learned potential proposed, and with B3LYP-D4's vibrations. Any CCSD(T) is Psi4 1.11's DLPNO, with MP2's correction to the basis limit and ωB97M-V's solvation. The separate reactants are the cluster alone, and the etchant with its waters, each at 1 mol/L but for water, which is pure. Every method's barrier is along the path whose top is the lowest found by ωB97M-V, though it may start from a minimum beside that path, and every method's highest free energy is on that same path, which needn't be the lowest by the other methods. These calculations missed their check against measurements. ωB97M-V's barriers are 13 kJ/mol (17%) off on average for molecules in water, and order 49 of 53 clearly different pairs rightly, but its differences are about as far off as the measured ones are large. Against films' etch rates it's 27 kJ/mol (30%) off for Si, Ge and their compounds, and 44 (54%) too low for metals' oxides. It orders only 24 of 35 clear pairs of films rightly, and wrongly makes nitride faster than silica in dilute HF, and Ge slower than Si in H₂O₂.", "The continuum alone hydrates a small ion too weakly, so with few waters the separate reactants lie too high, by tens of kJ/mol where there are none, and the levels above them are too low. The barrier can still be much higher, with so little water to carry a proton or hydrate the group that leaves.", "Water's own path also runs in such a bath, so a barrier above water's doesn't mean that this etchant slows the step."], "members": [{"member": "Si(NH₂)₂(OH)–NHSiH₃", "ωB97M-V": 4.0, "PBE0-D3(BJ)": -8.7, "r²SCAN-D4": -12.4, "LC-ωPBE-D3(BJ)": -6.4, "CCSD(T)": 2.2, "ωB97M-V in C-PCM": -4.8}, {"member": "Si(OH)₃–NHSiH₃", "ωB97M-V": 23.8, "PBE0-D3(BJ)": 25.0, "r²SCAN-D4": 21.5, "LC-ωPBE-D3(BJ)": 26.3, "CCSD(T)": 26.6, "ωB97M-V in C-PCM": 15.4}], "agreement": {"margin": 4.0, "all methods": {"on_each_member's_sign": {"agree": 1, "disagree": 0, "too_close_to_tell": 1}, "on_each_pair's_order": {"agree": 1, "disagree": 0}}, "PBE0-D3(BJ) against ωB97M-V": {"on_each_member's_sign": {"agree": 1, "disagree": 0, "too_close_to_tell": 1}, "on_each_pair's_order": {"agree": 1, "disagree": 0}, "mean_difference": -5.75, "mean_absolute_difference_as_percent_of_the_mean_size": 50.0, "mean_absolute_difference_in_changes_between_members_as_percent_of_their_mean_size": 70.2}, "r²SCAN-D4 against ωB97M-V": {"on_each_member's_sign": {"agree": 1, "disagree": 0, "too_close_to_tell": 1}, "on_each_pair's_order": {"agree": 1, "disagree": 0}, "mean_difference": -9.35, "mean_absolute_difference_as_percent_of_the_mean_size": 67.3, "mean_absolute_difference_in_changes_between_members_as_percent_of_their_mean_size": 71.2}, "LC-ωPBE-D3(BJ) against ωB97M-V": {"on_each_member's_sign": {"agree": 1, "disagree": 0, "too_close_to_tell": 1}, "on_each_pair's_order": {"agree": 1, "disagree": 0}, "mean_difference": -3.95, "mean_absolute_difference_as_percent_of_the_mean_size": 46.4, "mean_absolute_difference_in_changes_between_members_as_percent_of_their_mean_size": 65.2}, "CCSD(T) against ωB97M-V": {"on_each_member's_sign": {"agree": 1, "disagree": 0, "too_close_to_tell": 1}, "on_each_pair's_order": {"agree": 1, "disagree": 0}, "mean_difference": 0.5, "mean_absolute_difference_as_percent_of_the_mean_size": 16.5, "mean_absolute_difference_in_changes_between_members_as_percent_of_their_mean_size": 23.2}, "ωB97M-V in C-PCM against ωB97M-V": {"on_each_member's_sign": {"agree": 1, "disagree": 0, "too_close_to_tell": 1}, "on_each_pair's_order": {"agree": 1, "disagree": 0}, "mean_difference": -8.6, "mean_absolute_difference_as_percent_of_the_mean_size": 61.9, "mean_absolute_difference_in_changes_between_members_as_percent_of_their_mean_size": 2.0}}}]}